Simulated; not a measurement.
{"formula": "YIrAl11", "space_group": "C2/m", "property": "plasma frequency and Fermi velocity", "method": {"name": "r²SCAN", "program": "The DFT code and BoltzTraP2 26.3.1", "known_error": "In our tests on 28 metals, its plasma frequencies missed the measured ones by 13% in the median and were mostly too high, most of all in the magnets Fe and FeSn, at 1.7 and 2.6 times the measured."}, "notes": ["BoltzTraP2 interpolated the bands from 5863 irreducible k-points. The sums over the Fermi surface are at 300 K, without spin–orbit coupling. The plasma frequency is Drude's, unscreened. All electrons are taken to have one mean free path λ, which isn't calculated. Correlations that make electrons heavier are left out."], "structure": {"cell": {"a": 5.169, "b": 12.592, "c": 7.09, "beta": 110.33}, "sites": [["Y", "2a", 0, 0, 0], ["Ir", "2d", 0, 0.5, 0.5], ["Al", "2c", 0, 0, 0.5], ["Al", "4e", 0.25, 0.25, 0], ["Al", "8j", 0.1086, 0.3913, 0.2247], ["Al", "8j", 0.1816, 0.1745, 0.3578]], "relaxed_in": "r²SCAN", "starting_structure": "a guess, made by putting other elements into a known structure and scaling its cell"}, "values": {"plasma_frequency_eV": 5.39, "rms_fermi_velocity_1e5_m_per_s": 6.9, "resistivity_times_mean_free_path_1e-16_ohm_m2": 12.7, "lowest_plasma_frequency_eV": 4.49, "highest_plasma_frequency_eV": 6.26, "resistivity_times_mean_free_path_along_best_axis_1e-16_ohm_m2": 9.67, "resistivity_times_mean_free_path_along_worst_axis_1e-16_ohm_m2": 16.8}, "ground_state": {"method": "r²SCAN", "program": "dft", "energy_above_hull_meV_per_atom": 75, "magnetic_order": "none"}, "notes_on_the_results": {"notes": ["The plasma frequency is 6.26 eV at 12° from the normal to the ab plane, 5.27 at 12° from a and 4.49 along b, with a root mean square of 5.39. On their own k-mesh, these sums have 0.39 states per eV and atom at the Fermi level.", "The resistivity times λ is 9.67 × 10⁻¹⁶ Ω m² at 15° from the normal to the ab plane, 13.6 at 15° from a and 16.8 along b, with a harmonic mean of 12.7."]}, "run_times": {"this_property": ["r²SCAN single point with band energies, 13 runs (13 atoms, 240 k-points): from 7 s (bands at 114 k-points) to 28 s (bands at 1,465 k-points) on 16 vCPUs (AMD EPYC), summing to 3.8 min.", "BoltzTraP2, band interpolation and Boltzmann transport, 4 runs (13 atoms): from 5 s (7 bands, 114 irreducible k-points) to 34 s (8 bands, 2,051 irreducible k-points) on 4 vCPUs (AMD EPYC), summing to 60 s.", "BoltzTraP2, band interpolation and Boltzmann transport (13 atoms, 8 bands, 5,863 irreducible k-points): 98 s on 32 vCPUs (AMD EPYC).", "Together these used 1.9 vCPU-hours."]}}